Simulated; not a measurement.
{"material": "P3₁21 Te(10-10) on Pbcn Rh₂O₃(010)", "family": "junctions of semiconductors and insulators", "design": {"substrate": "Rh2O3", "film": "Te", "fit": 1}, "method": "One abrupt interface between two stoichiometric slabs in vacuum, at 0 K, with the film strained to the substrate. Indices are on the axes of each space group's standard setting. Each crystal was relaxed beforehand in r²SCAN+rVV10 in VASP. The learned potential PET-MAD ranked its faces and endings, and with D3 chose the arrangement, and but for magnetic metals and some other magnets set the film's thinning and inner displacements and each slab's far face, which DFT holds as they are. r²SCAN+rVV10 in our DFT code (PAW, 480 eV, dipole correction) relaxed up to 6 Å on each side of the interface, and the same atoms of each slab alone, for up to three pairs of endings. The values are those of the pair with the highest work of separation less the cost of its two cuts, which is the potential's less what the bare slabs gain in DFT. Band edges are those of the unstrained bulk crystals in HSE06, plus any spin–orbit shift from r²SCAN in VASP, lined up by the atoms' potentials in each slab's middle, and followed to the interface along any field there.", "check_against_measurements": {"summary": "The valence offsets were compared with published measurements on 103 pairs, whatever face was measured, and the conduction offsets on 40, many of them derived from measured gaps. They were 0.91 and 0.93 eV off (root mean square). Half of the valence offsets were within 0.38 eV, but 19 missed by over 1 eV, and the worst by 3.9 eV. Sorted afterwards, those with a face that is said to be made neutral by a partly filled plane, or with a warning of a field, did no better than predicting no change, and those with a gap of over 6 eV were about 1.2 eV off. The work and the dipole are unchecked. About a fifth of the library was added after this comparison: most of its magnets, ordered alloys and semimetals, every crystal of over 24 atoms, and those with Pr, Nd or a noble gas.", "properties": {"valence offset": {"bar": "missed, with a mean error in a change of 0.92 eV, against a bar of 0.35 and 1.76 for predicting no change", "least_change_taken_as_resolved": "0.95 eV"}, "conduction offset": {"bar": "missed, with a mean error in a change of 0.70 eV, against a bar of 0.35 and 1.42 for predicting no change", "least_change_taken_as_resolved": "0.95 eV"}}}, "warnings": ["Nothing tests how far the two crystals would react in time, or whether this interface could be grown. Other faces, endings or oxygen contents can give very different values."], "caution": "Some of these results are doubtful; see the notes after them.", "substrate": {"formula": "Rh2O3", "space_group": "Pbcn", "lattice_lengths_A": [7.244, 5.177, 5.38], "face": "(010)", "cells_in_the_ending": 1, "outer_planes_before_relaxing": "O₃, Rh₄ at 1.0 Å, O₃ at 1.9 Å, O₃ at 2.8 Å", "on_the_relaxed_bare_face": "each element's outermost atom lies at a depth of 0.0 Å for O and 0.9 Å for Rh", "hse06_gap_eV": 2.56, "r2scan_rvv10_gap_without_spin_orbit_coupling_eV": 0.99, "spin_orbit_coupling_included": true, "bare_ionisation_energy_eV": 7.21, "bare_electron_affinity_eV": 4.65}, "film": {"formula": "Te", "space_group": "P3_121", "lattice_lengths_A": [4.467, 4.467, 5.95], "face": "(10-10)", "cells_in_the_ending": 1, "outer_planes_before_relaxing": "Te, Te at 1.0 Å, Te at 2.1 Å", "note": "The lattice lengths are the unstrained crystal's, and the bare levels the strained film's.", "hse06_gap_eV": 0.41, "r2scan_rvv10_gap_without_spin_orbit_coupling_eV": 0.34, "spin_orbit_coupling_included": true, "bare_ionisation_energy_eV": 4.83, "bare_electron_affinity_eV": 4.42}, "fit": "3 cells of Te(10-10) on 2 of Rh₂O₃(010), with [1-21-3] along [100], in 77.9 Å² and 234 atoms; the film is strained by +2.1% and −4.2% in the plane and +1.2% along its normal", "values": {"valence_offset_eV": 1.05, "conduction_offset_eV": -1.1, "work_of_separation_J_per_m2": 1.37, "shortest_distance_across_A": 2.16, "interface_dipole_eV": -1.33, "alignment": "straddling (type I), with the lower conduction edge in Te and the higher valence edge in Te"}, "standard_errors": {}, "definitions": {"valence_offset_eV": "The film's valence edge less the substrate's.", "conduction_offset_eV": "The film's conduction edge less the substrate's.", "work_of_separation_J_per_m2": "The energy to part the interface into two relaxed slabs, with the film still strained.", "shortest_distance_across_A": "The shortest distance between an atom of the substrate and one of the film.", "interface_dipole_eV": "How far joining raises the film's levels against the substrate's, from where a common vacuum level puts them."}, "search": ["the learned potential PET-MAD, with D3's dispersion, relaxed 32 placings, and has a work of separation of 1.33 J/m² for this one", "Rh₂O₃ ends, before relaxing and in one cell of its face, in O₃, Rh₄ at 1.0 Å, O₃ at 1.9 Å, O₃ at 2.8 Å", "Te ends, before relaxing and in one cell of its face, in Te, Te at 1.0 Å, Te at 2.1 Å", "Te is chiral, and the search may have laid it in either hand"], "other_endings": [], "bonding": "shortest distance across 2.16 Å (Te–O, the film's atom first); contacts within 1.17 times their covalent radii and 0.7 Å of both atoms' shortest: Te–O 1.3 per nm² at 2.16 Å, Te–Rh 9.0 per nm² at 2.53–2.80 Å", "structure": {"cell_A": [[0.0, 7.244, 0.0], [-10.76, 0.0, 0.0], [0.0, 0.0, 60.48]], "symbols": "O O O Rh Rh Rh Rh O O O O O O Rh Rh Rh Rh O O O O O O Rh Rh Rh Rh O O O O O O Rh Rh Rh Rh O O O O O O Rh Rh Rh Rh O O O O O O Rh Rh Rh Rh O O O O O O Rh Rh Rh Rh O O O O O O Rh Rh Rh Rh O O O O O O Rh Rh Rh Rh O O O O O O Rh Rh Rh Rh O O O O O O Rh Rh Rh Rh O O O O O O Rh Rh Rh Rh O O O O O O Rh Rh Rh Rh O O O O O O Rh Rh Rh Rh O O O O O O Rh Rh Rh Rh O O O O O O Rh Rh Rh Rh O O O O O O Rh Rh Rh Rh O O O O O O Rh Rh Rh Rh O O O Te Te Te Te Te Te Te Te Te Te Te Te Te Te Te Te Te Te Te Te Te Te Te Te Te Te Te Te Te Te Te Te Te Te Te Te Te Te Te Te Te Te Te Te Te Te Te Te Te Te Te Te Te Te", "substrate_atoms": 180, "positions_from_the_learned_potential_A": [[-1.35, 0.0, 7.36], [-0.67, 2.54, 7.61], [-2.02, 4.7, 7.61], [-2.53, 2.88, 8.32], [-0.16, 4.37, 8.32], [-5.31, 0.79, 8.27], [-2.77, 6.45, 8.27], [-3.3, 1.1, 8.98], [-4.77, 6.15, 8.98], [-4.04, 3.62, 9.37], [-1.35, 3.62, 9.87], [-2.12, 6.16, 10.16], [-0.57, 1.08, 10.16], [-0.15, 6.47, 10.87], [-2.54, 0.78, 10.87], [-2.86, 4.39, 10.9], [-5.21, 2.85, 10.9], [-4.77, 4.71, 11.64], [-3.3, 2.53, 11.64], [-4.03, 7.24, 11.93], [-1.34, 0.0, 12.45], [-0.61, 2.53, 12.75], [-2.08, 4.72, 12.75], [-2.53, 2.85, 13.49], [-0.16, 4.4, 13.49], [-5.22, 0.77, 13.49], [-2.85, 6.47, 13.49], [-3.3, 1.1, 14.24], [-4.77, 6.15, 14.24], [-4.04, 3.62, 14.52], [-1.34, 3.62, 15.05], [-2.08, 6.15, 15.34], [-0.61, 1.1, 15.34], [-0.16, 6.47, 16.08], [-2.53, 0.77, 16.08], [-2.85, 4.4, 16.08], [-5.22, 2.85, 16.08], [-4.77, 4.72, 16.83], [-3.3, 2.53, 16.83], [-4.04, 0.0, 17.11], [-1.34, 0.0, 17.64], [-0.61, 2.53, 17.92], [-2.08, 4.72, 17.92], [-2.53, 2.85, 18.67], [-0.16, 4.4, 18.67], [-5.22, 0.77, 18.67], [-2.85, 6.47, 18.67], [-3.3, 1.1, 19.41], [-4.77, 6.15, 19.41], [-4.04, 3.62, 19.7], [-1.34, 3.62, 20.23], [-2.08, 6.15, 20.51], [-0.61, 1.1, 20.51], [-0.16, 6.47, 21.26], [-2.53, 0.77, 21.26], [-2.85, 4.4, 21.26], [-5.22, 2.85, 21.26], [-4.77, 4.72, 22.0], [-3.3, 2.53, 22.0], [-4.04, 0.0, 22.29], [-1.34, 0.0, 22.81], [-0.61, 2.53, 23.1], [-2.08, 4.72, 23.1], [-2.53, 2.85, 23.84], [-0.16, 4.4, 23.84], [-5.22, 0.77, 23.85], [-2.85, 6.47, 23.85], [-3.3, 1.1, 24.59], [-4.77, 6.15, 24.59], [-4.05, 3.61, 24.87], [-1.34, 3.62, 25.4], [-2.08, 6.14, 25.69], [-0.59, 1.1, 25.7], [-0.16, 6.49, 26.43], [-2.52, 0.76, 26.42], [-2.87, 4.39, 26.4], [-5.23, 2.85, 26.47], [-4.79, 4.71, 27.16], [-3.28, 2.52, 27.13], [-4.04, 0.01, 27.4], [-1.34, 7.24, 27.98], [-0.57, 2.54, 28.3], [-2.07, 4.69, 28.2], [-2.49, 2.83, 28.96], [-0.11, 4.42, 29.02], [-5.18, 0.75, 29.05], [-2.85, 6.4, 29.01], [-3.27, 1.05, 29.68], [-4.71, 6.13, 29.71], [-3.94, 3.62, 30.0], [-6.73, 0.0, 7.36], [-6.05, 2.54, 7.61], [-7.4, 4.7, 7.61], [-7.91, 2.88, 8.32], [-5.54, 4.37, 8.32], [-10.69, 0.79, 8.27], [-8.15, 6.45, 8.27], [-8.68, 1.1, 8.98], [-10.15, 6.15, 8.98], [-9.42, 3.62, 9.37], [-6.73, 3.62, 9.87], [-7.5, 6.16, 10.16], [-5.95, 1.08, 10.16], [-5.53, 6.47, 10.87], [-7.92, 0.78, 10.87], [-8.24, 4.39, 10.9], [-10.59, 2.85, 10.9], [-10.15, 4.71, 11.64], [-8.68, 2.53, 11.64], [-9.41, 7.24, 11.93], [-6.72, 0.0, 12.45], [-5.99, 2.53, 12.75], [-7.46, 4.72, 12.75], [-7.91, 2.85, 13.49], [-5.54, 4.4, 13.49], [-10.6, 0.77, 13.49], [-8.23, 6.47, 13.49], [-8.68, 1.1, 14.24], [-10.15, 6.15, 14.24], [-9.42, 3.62, 14.52], [-6.73, 3.62, 15.05], [-7.46, 6.15, 15.34], [-5.99, 1.1, 15.34], [-5.54, 6.47, 16.08], [-7.91, 0.77, 16.08], [-8.23, 4.4, 16.08], [-10.6, 2.85, 16.08], [-10.15, 4.72, 16.83], [-8.68, 2.53, 16.83], [-9.42, 0.0, 17.11], [-6.73, 0.0, 17.64], [-5.99, 2.53, 17.92], [-7.46, 4.72, 17.92], [-7.91, 2.85, 18.67], [-5.54, 4.4, 18.67], [-10.6, 0.77, 18.67], [-8.23, 6.47, 18.67], [-8.68, 1.1, 19.41], [-10.15, 6.15, 19.41], [-9.42, 3.62, 19.7], [-6.73, 3.62, 20.23], [-7.46, 6.15, 20.51], [-5.99, 1.1, 20.51], [-5.54, 6.47, 21.26], [-7.91, 0.77, 21.26], [-8.23, 4.4, 21.26], [-10.6, 2.85, 21.26], [-10.15, 4.72, 22.0], [-8.68, 2.53, 22.0], [-9.42, 0.0, 22.29], [-6.73, 0.0, 22.81], [-5.99, 2.53, 23.1], [-7.46, 4.72, 23.1], [-7.91, 2.85, 23.84], [-5.54, 4.4, 23.84], [-10.6, 0.77, 23.85], [-8.23, 6.47, 23.85], [-8.68, 1.1, 24.59], [-10.15, 6.15, 24.59], [-9.41, 3.63, 24.89], [-6.73, 3.62, 25.42], [-7.47, 6.15, 25.71], [-5.98, 1.1, 25.7], [-5.55, 6.47, 26.43], [-7.9, 0.78, 26.44], [-8.22, 4.4, 26.48], [-10.58, 2.85, 26.44], [-10.15, 4.72, 27.17], [-8.67, 2.55, 27.2], [-9.42, 0.03, 27.41], [-6.73, 0.02, 28.03], [-5.97, 2.52, 28.37], [-7.48, 4.74, 28.39], [-8.0, 2.88, 29.15], [-5.5, 4.39, 29.11], [-10.63, 0.81, 29.09], [-8.28, 6.53, 29.07], [-8.77, 1.13, 29.78], [-10.17, 6.19, 29.7], [-9.48, 3.7, 30.04], [-4.98, 6.11, 53.12], [-2.44, 6.84, 52.18], [-2.72, 2.24, 51.09], [-3.35, 5.26, 49.14], [-4.38, 1.17, 48.13], [-1.04, 1.38, 47.08], [-5.18, 6.56, 45.22], [-2.59, 7.21, 44.22], [-2.83, 2.58, 43.16], [-3.38, 5.36, 41.3], [-4.38, 1.17, 40.31], [-1.04, 1.38, 39.25], [-5.18, 6.56, 37.39], [-2.59, 7.21, 36.39], [-2.87, 2.64, 35.33], [-3.08, 5.82, 33.75], [-4.95, 1.26, 31.61], [-0.96, 1.41, 31.4], [-8.56, 1.28, 53.12], [-6.03, 2.01, 52.18], [-6.31, 4.66, 51.09], [-6.94, 0.43, 49.14], [-7.97, 3.58, 48.13], [-4.62, 3.79, 47.08], [-8.76, 1.73, 45.22], [-6.17, 2.38, 44.22], [-6.42, 5.0, 43.16], [-6.97, 0.53, 41.3], [-7.97, 3.58, 40.31], [-4.62, 3.79, 39.25], [-8.76, 1.73, 37.39], [-6.17, 2.38, 36.39], [-6.39, 5.0, 35.34], [-7.0, 0.5, 33.33], [-6.63, 3.58, 31.33], [-2.38, 4.8, 30.99], [-1.39, 3.7, 53.12], [-9.61, 4.42, 52.18], [-9.9, 7.07, 51.09], [-10.53, 2.85, 49.14], [-0.79, 6.0, 48.13], [-8.21, 6.2, 47.08], [-1.59, 4.15, 45.22], [-9.76, 4.79, 44.22], [-10.0, 0.17, 43.16], [-10.56, 2.94, 41.3], [-0.79, 6.0, 40.31], [-8.21, 6.2, 39.25], [-1.59, 4.15, 37.39], [-9.76, 4.79, 36.39], [-10.02, 0.27, 35.32], [-10.15, 2.87, 33.17], [-0.34, 5.94, 32.77], [-8.23, 5.97, 31.57]], "relaxed_positions_A": [[-1.35, 0.0, 7.36], [-0.67, 2.54, 7.61], [-2.02, 4.7, 7.61], [-2.53, 2.88, 8.32], [-0.16, 4.37, 8.32], [-5.31, 0.79, 8.27], [-2.77, 6.45, 8.27], [-3.3, 1.1, 8.98], [-4.77, 6.15, 8.98], [-4.04, 3.62, 9.37], [-1.35, 3.62, 9.87], [-2.12, 6.16, 10.16], [-0.57, 1.08, 10.16], [-0.15, 6.47, 10.87], [-2.54, 0.78, 10.87], [-2.86, 4.39, 10.9], [-5.21, 2.85, 10.9], [-4.77, 4.71, 11.64], [-3.3, 2.53, 11.64], [-4.03, 7.24, 11.93], [-1.34, 0.0, 12.45], [-0.61, 2.53, 12.75], [-2.08, 4.72, 12.75], [-2.53, 2.85, 13.49], [-0.16, 4.4, 13.49], [-5.22, 0.77, 13.49], [-2.85, 6.47, 13.49], [-3.3, 1.1, 14.24], [-4.77, 6.15, 14.24], [-4.04, 3.62, 14.52], [-1.34, 3.62, 15.05], [-2.08, 6.15, 15.34], [-0.61, 1.1, 15.34], [-0.16, 6.47, 16.08], [-2.53, 0.77, 16.08], [-2.85, 4.4, 16.08], [-5.22, 2.85, 16.08], [-4.77, 4.72, 16.83], [-3.3, 2.53, 16.83], [-4.04, 0.0, 17.11], [-1.34, 0.0, 17.64], [-0.61, 2.53, 17.92], [-2.08, 4.72, 17.92], [-2.53, 2.85, 18.67], [-0.16, 4.4, 18.67], [-5.22, 0.77, 18.67], [-2.85, 6.47, 18.67], [-3.3, 1.1, 19.41], [-4.77, 6.15, 19.41], [-4.04, 3.62, 19.7], [-1.34, 3.62, 20.23], [-2.08, 6.15, 20.51], [-0.61, 1.1, 20.51], [-0.16, 6.47, 21.26], [-2.53, 0.77, 21.26], [-2.85, 4.4, 21.26], [-5.22, 2.85, 21.26], [-4.77, 4.72, 22.0], [-3.3, 2.53, 22.0], [-4.04, 0.0, 22.29], [-1.34, 0.0, 22.81], [-0.61, 2.53, 23.1], [-2.08, 4.72, 23.1], [-2.53, 2.85, 23.84], [-0.16, 4.4, 23.84], [-5.22, 0.77, 23.85], [-2.85, 6.47, 23.85], [-3.3, 1.1, 24.59], [-4.77, 6.15, 24.59], [-4.05, 3.61, 24.86], [-1.34, 3.62, 25.39], [-2.09, 6.14, 25.68], [-0.6, 1.1, 25.69], [-0.16, 6.49, 26.43], [-2.52, 0.76, 26.42], [-2.88, 4.39, 26.39], [-5.24, 2.85, 26.47], [-4.78, 4.71, 27.15], [-3.29, 2.51, 27.14], [-4.04, 0.0, 27.41], [-1.34, 7.24, 27.98], [-0.56, 2.54, 28.27], [-2.07, 4.7, 28.18], [-2.49, 2.84, 28.94], [-0.11, 4.42, 28.98], [-5.17, 0.75, 29.04], [-2.87, 6.4, 29.01], [-3.26, 1.06, 29.68], [-4.72, 6.14, 29.73], [-3.95, 3.63, 30.0], [-6.73, 0.0, 7.36], [-6.05, 2.54, 7.61], [-7.4, 4.7, 7.61], [-7.91, 2.88, 8.32], [-5.54, 4.37, 8.32], [-10.69, 0.79, 8.27], [-8.15, 6.45, 8.27], [-8.68, 1.1, 8.98], [-10.15, 6.15, 8.98], [-9.42, 3.62, 9.37], [-6.73, 3.62, 9.87], [-7.5, 6.16, 10.16], [-5.95, 1.08, 10.16], [-5.53, 6.47, 10.87], [-7.92, 0.78, 10.87], [-8.24, 4.39, 10.9], [-10.59, 2.85, 10.9], [-10.15, 4.71, 11.64], [-8.68, 2.53, 11.64], [-9.41, 7.24, 11.93], [-6.72, 0.0, 12.45], [-5.99, 2.53, 12.75], [-7.46, 4.72, 12.75], [-7.91, 2.85, 13.49], [-5.54, 4.4, 13.49], [-10.6, 0.77, 13.49], [-8.23, 6.47, 13.49], [-8.68, 1.1, 14.24], [-10.15, 6.15, 14.24], [-9.42, 3.62, 14.52], [-6.73, 3.62, 15.05], [-7.46, 6.15, 15.34], [-5.99, 1.1, 15.34], [-5.54, 6.47, 16.08], [-7.91, 0.77, 16.08], [-8.23, 4.4, 16.08], [-10.6, 2.85, 16.08], [-10.15, 4.72, 16.83], [-8.68, 2.53, 16.83], [-9.42, 0.0, 17.11], [-6.73, 0.0, 17.64], [-5.99, 2.53, 17.92], [-7.46, 4.72, 17.92], [-7.91, 2.85, 18.67], [-5.54, 4.4, 18.67], [-10.6, 0.77, 18.67], [-8.23, 6.47, 18.67], [-8.68, 1.1, 19.41], [-10.15, 6.15, 19.41], [-9.42, 3.62, 19.7], [-6.73, 3.62, 20.23], [-7.46, 6.15, 20.51], [-5.99, 1.1, 20.51], [-5.54, 6.47, 21.26], [-7.91, 0.77, 21.26], [-8.23, 4.4, 21.26], [-10.6, 2.85, 21.26], [-10.15, 4.72, 22.0], [-8.68, 2.53, 22.0], [-9.42, 0.0, 22.29], [-6.73, 0.0, 22.81], [-5.99, 2.53, 23.1], [-7.46, 4.72, 23.1], [-7.91, 2.85, 23.84], [-5.54, 4.4, 23.84], [-10.6, 0.77, 23.85], [-8.23, 6.47, 23.85], [-8.68, 1.1, 24.59], [-10.15, 6.15, 24.59], [-9.41, 3.63, 24.87], [-6.73, 3.63, 25.42], [-7.47, 6.15, 25.7], [-5.99, 1.1, 25.7], [-5.56, 6.48, 26.43], [-7.9, 0.78, 26.44], [-8.22, 4.4, 26.47], [-10.57, 2.85, 26.42], [-10.15, 4.73, 27.15], [-8.67, 2.54, 27.18], [-9.43, 0.03, 27.42], [-6.74, 0.02, 28.02], [-5.99, 2.53, 28.34], [-7.48, 4.74, 28.36], [-8.01, 2.87, 29.13], [-5.5, 4.39, 29.1], [-10.62, 0.81, 29.09], [-8.29, 6.54, 29.07], [-8.78, 1.13, 29.8], [-10.19, 6.19, 29.71], [-9.47, 3.73, 30.0], [-4.9, 6.02, 53.02], [-2.36, 6.74, 52.08], [-2.64, 2.15, 50.99], [-3.27, 5.17, 49.04], [-4.3, 1.08, 48.04], [-0.96, 1.28, 46.98], [-5.1, 6.47, 45.12], [-2.51, 7.11, 44.12], [-2.75, 2.49, 43.07], [-3.3, 5.26, 41.2], [-4.3, 1.08, 40.21], [-0.96, 1.28, 39.15], [-5.1, 6.47, 37.29], [-2.51, 7.11, 36.29], [-2.78, 2.64, 35.26], [-3.01, 5.77, 33.75], [-4.91, 1.26, 31.58], [-0.9, 1.35, 31.42], [-8.48, 1.19, 53.02], [-5.95, 1.91, 52.08], [-6.23, 4.56, 50.99], [-6.86, 0.34, 49.04], [-7.89, 3.49, 48.04], [-4.54, 3.7, 46.98], [-8.68, 1.64, 45.12], [-6.09, 2.28, 44.12], [-6.34, 4.9, 43.07], [-6.89, 0.43, 41.2], [-7.89, 3.49, 40.21], [-4.54, 3.7, 39.15], [-8.68, 1.64, 37.29], [-6.09, 2.28, 36.29], [-6.35, 4.95, 35.29], [-6.95, 0.5, 33.35], [-6.64, 3.56, 31.29], [-2.4, 4.79, 30.95], [-1.31, 3.6, 53.02], [-9.53, 4.33, 52.08], [-9.82, 6.98, 50.99], [-10.45, 2.75, 49.04], [-0.71, 5.91, 48.04], [-8.13, 6.11, 46.98], [-1.51, 4.06, 45.12], [-9.68, 4.7, 44.12], [-9.92, 0.07, 43.07], [-10.48, 2.85, 41.2], [-0.71, 5.91, 40.21], [-8.13, 6.11, 39.15], [-1.51, 4.06, 37.29], [-9.68, 4.7, 36.29], [-9.95, 0.19, 35.27], [-10.14, 2.86, 33.13], [-0.27, 5.9, 32.68], [-8.16, 6.0, 31.54]], "largest_force_eV_per_A": 0.032}, "notes_on_the_results": {"warnings": ["The slab of Rh₂O₃ carries a field, by which its levels are put 0.24 eV higher at the interface than in its middle. The values are less sure for that.", "Alone, the slab of Rh₂O₃ has states deep in its gap, as a face that isn't fully reconstructed does. Its bare levels, the dipole and the work may therefore be far from a real surface's, and so may the line-up where the crystals hardly bond.", "The slab of Te carries a field, by which its levels are put 0.13 eV lower at the interface than in its middle. The values are less sure for that.", "The joined cell has next to no gap in r²SCAN, so the offsets depend on how the states there are filled.", "The joined cell has rearranged, moving an atom of Te in Te by 2.4 Å, and another search could end elsewhere."]}, "run_times": ["structure search with the learned potential PET-MAD and D3 (234 atoms): 550 s on 16 vCPUs (Intel Xeon).", "r²SCAN+rVV10 potentials and edges of a bulk crystal in our DFT code, 2 runs (3 to 20 atoms): 4 to 10 s each on 16 vCPUs (AMD EPYC).", "HSE06 band edges of a bulk crystal in our DFT code (20 atoms): 6 s on 60 vCPUs (AMD EPYC).", "HSE06 band edges of a bulk crystal in our DFT code (3 atoms): 7 s on 16 vCPUs (AMD EPYC).", "r²SCAN+rVV10 relaxation of a slab in our DFT code, 3 runs (54 to 234 atoms): 62 to 1,218 s each on 16 vCPUs (AMD EPYC).", "r²SCAN+rVV10 single point of a slab in our DFT code, 3 runs (54 to 234 atoms): 44 to 547 s each on 16 vCPUs (AMD EPYC)."]}